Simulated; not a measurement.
{"material": "R-3 CaSnO₃(01-12) on R-3 Ba₂BiSbO₆(0001)", "family": "junctions of semiconductors and insulators", "design": {"substrate": "Ba2BiSbO6", "film": "CaSnO3 R-3", "fit": 1}, "method": "One abrupt interface between two stoichiometric slabs in vacuum, at 0 K, with the film strained to the substrate. Indices are on the axes of each space group's standard setting. Each crystal was relaxed beforehand in r²SCAN+rVV10 in VASP. The learned potential PET-MAD ranked its faces and endings, and with D3 chose the arrangement, and but for magnetic metals and some other magnets set the film's thinning and inner displacements and each slab's far face, which DFT holds as they are. r²SCAN+rVV10 in our DFT code (PAW, 480 eV, dipole correction) relaxed up to 6 Å on each side of the interface, and the same atoms of each slab alone, for up to three pairs of endings. The values are those of the pair with the highest work of separation less the cost of its two cuts, which is the potential's less what the bare slabs gain in DFT. Band edges are those of the unstrained bulk crystals in HSE06, plus any spin–orbit shift, lined up by the atoms' potentials in each slab's middle, and followed to the interface along any field there. The spin–orbit shifts of Ba₂BiSbO₆ are HSE06's own, on that build. They're how far the whole zone's edges move, against the mean potential, when the coupling is turned on. The spin–orbit shifts of CaSnO₃ are from r²SCAN in VASP.", "check_against_measurements": {"summary": "The valence offsets were compared with published measurements on 103 pairs, whatever face was measured, and the conduction offsets on 40, many of them derived from measured gaps. They were 0.91 and 0.93 eV off (root mean square). Half of the valence offsets were within 0.38 eV, but 19 missed by over 1 eV, and the worst by 3.9 eV. Sorted afterwards, those with a face that is said to be made neutral by a partly filled plane, or with a warning of a field, did no better than predicting no change, and those with a gap of over 6 eV were about 1.2 eV off. The work and the dipole are unchecked. About a fifth of the library was added after this comparison: most of its magnets, ordered alloys and semimetals, every crystal of over 24 atoms, and those with Pr, Nd or a noble gas.", "properties": {"valence offset": {"bar": "missed, with a mean error in a change of 0.92 eV, against a bar of 0.35 and 1.76 for predicting no change", "least_change_taken_as_resolved": "0.95 eV"}, "conduction offset": {"bar": "missed, with a mean error in a change of 0.70 eV, against a bar of 0.35 and 1.42 for predicting no change", "least_change_taken_as_resolved": "0.95 eV"}}}, "known_limit": "Our DFT code often warns that a k-mesh, which is shifted off Γ, lacks the crystal's symmetry. For 107 bulk crystals with that warning, the HSE06 gaps were within 0.1 eV of VASP's. Its effect on the slabs is untested.", "warnings": ["Nothing tests how far the two crystals would react in time, or whether this interface could be grown. Other faces, endings or oxygen contents can give very different values."], "caution": "Some of these results are doubtful; see the notes after them.", "substrate": {"formula": "Ba2BiSbO6", "space_group": "R-3", "lattice_lengths_A": [6.066, 6.066, 14.669], "face": "(0001)", "cells_in_the_ending": 2, "outer_planes_before_relaxing": "Bi, Ba₂O₆ at 1.3 Å, Sb₂ at 2.4 Å", "on_the_relaxed_bare_face": "each element's outermost atom lies at a depth of 0.0 Å for Bi, 1.0 Å for O, 1.1 Å for Ba and 2.2 Å for Sb", "hse06_gap_eV": 2.59, "r2scan_rvv10_gap_without_spin_orbit_coupling_eV": 2.34, "spin_orbit_coupling_included": true, "bare_ionisation_energy_eV": 3.98, "bare_electron_affinity_eV": 1.38}, "film": {"formula": "CaSnO3", "space_group": "R-3", "lattice_lengths_A": [5.504, 5.504, 15.254], "face": "(01-12)", "cells_in_the_ending": 1, "outer_planes_before_relaxing": "O₂, CaSn at 0.5 Å, O₂ at 1.3 Å, CaSnO at 2.2 Å", "on_the_relaxed_bare_face": "each element's outermost atom lies at a depth of 0.0 Å for O, 0.3 Å for Ca and 0.7 Å for Sn", "note": "The lattice lengths are the unstrained crystal's, and the bare levels the strained film's.", "hse06_gap_eV": 4.8, "r2scan_rvv10_gap_without_spin_orbit_coupling_eV": 3.74, "spin_orbit_coupling_included": true, "bare_ionisation_energy_eV": 6.93, "bare_electron_affinity_eV": 2.14}, "fit": "2 cells of CaSnO₃(01-12) on 2 of Ba₂BiSbO₆(0001), with [01-1-1] along [2-1-10], in 63.7 Å² and 180 atoms; the film is strained by +1.2% and −4.5% in the plane and +2.4% along its normal", "values": {"valence_offset_eV": -1.86, "conduction_offset_eV": 0.34, "work_of_separation_J_per_m2": 1.21, "shortest_distance_across_A": 2.13, "interface_dipole_eV": 1.09, "alignment": "straddling (type I), with the lower conduction edge in Ba₂BiSbO₆ and the higher valence edge in Ba₂BiSbO₆"}, "standard_errors": {}, "definitions": {"valence_offset_eV": "The film's valence edge less the substrate's.", "conduction_offset_eV": "The film's conduction edge less the substrate's.", "work_of_separation_J_per_m2": "The energy to part the interface into two relaxed slabs, with the film still strained.", "shortest_distance_across_A": "The shortest distance between an atom of the substrate and one of the film.", "interface_dipole_eV": "How far joining raises the film's levels against the substrate's, from where a common vacuum level puts them."}, "search": ["the learned potential PET-MAD, with D3's dispersion, relaxed 32 placings, and has a work of separation of 1.24 J/m² for this one", "Ba₂BiSbO₆(0001) is made neutral by a partly filled outer plane, and ends, before relaxing and in 2 cells of its face, in Bi, Ba₂O₆ at 1.3 Å, Sb₂ at 2.4 Å", "CaSnO₃ ends, before relaxing and in one cell of its face, in O₂, CaSn at 0.5 Å, O₂ at 1.3 Å, CaSnO at 2.2 Å"], "other_endings": [], "bonding": "shortest distance across 2.13 Å (Sn–O, the film's atom first); contacts within 1.17 times their covalent radii and 0.7 Å of both atoms' shortest: Sn–O 1.6 per nm² at 2.13 Å, O–Bi 1.6 per nm² at 2.35 Å, Ca–O 4.7 per nm² at 2.37–2.53 Å, O–Ba 6.3 per nm² at 2.76–2.95 Å, Ca–Bi 1.6 per nm² at 3.04 Å, Sn–Ba 1.6 per nm² at 3.38 Å", "structure": {"cell_A": [[-3.033, 5.253, 0.0], [-9.099, -5.253, 0.0], [0.0, 0.0, 53.76]], "symbols": "Bi Ba Ba O O O O O O Sb Sb O O O O O O Ba Ba Bi Bi Ba Ba O O O O O O Sb Sb O O O O O O Ba Ba Bi Bi Ba Ba O O O O O O Sb Sb O O O O O O Ba Ba Bi Bi Ba Ba O O O O O O Sb Sb O O O O O O Ba Ba Bi O O Ca Sn O O Sn Ca O O O O Ca Sn O O Sn Ca O O O O Ca Sn O O Sn Ca O O O O Ca Sn O O Sn Ca O O O O Ca Sn O O Sn Ca O O O O Ca Sn O O Sn Ca O O O O Ca Sn O O Sn Ca O O O O Ca Sn O O Sn Ca O O O O Ca Sn O O Sn Ca O O O O Ca Sn O O Sn Ca O O", "substrate_atoms": 80, "positions_from_the_learned_potential_A": [[-6.0, 3.46, 7.14], [-11.79, 0.14, 8.21], [-6.41, -0.22, 8.32], [-7.52, -2.72, 8.38], [-8.94, 0.16, 8.31], [-4.63, -2.33, 8.26], [-4.8, 2.13, 8.19], [-2.55, -0.09, 8.22], [-1.92, 2.81, 8.23], [-6.06, -3.49, 9.38], [-3.05, 1.73, 9.32], [-7.53, 1.17, 10.48], [-6.2, -1.9, 10.59], [-10.37, 0.75, 10.57], [-1.51, 1.13, 10.47], [-3.39, 3.28, 10.54], [-4.29, 0.62, 10.38], [-6.06, 3.5, 10.71], [-9.16, -1.79, 10.37], [-12.13, -0.0, 11.83], [-6.08, -0.02, 11.86], [-9.1, 1.75, 13.05], [-3.03, 1.75, 13.05], [-4.57, -1.2, 13.13], [-5.78, 1.89, 13.13], [-1.78, -0.7, 13.13], [-10.64, -1.2, 13.13], [-8.81, -3.36, 13.13], [-7.85, -0.7, 13.13], [-6.07, 3.5, 14.28], [-9.1, -1.75, 14.28], [-4.53, 2.95, 15.43], [-3.32, -0.14, 15.43], [-7.32, 2.45, 15.43], [-7.56, -2.31, 15.43], [-9.39, -0.14, 15.43], [-10.35, -2.8, 15.43], [-3.03, 5.25, 15.52], [-6.07, -0.0, 15.52], [-9.1, 1.75, 16.73], [-3.03, 1.75, 16.73], [-6.07, 3.5, 17.94], [-9.1, -1.75, 17.94], [-1.54, 0.56, 18.02], [-2.75, 3.64, 18.02], [-7.85, -4.2, 18.02], [-7.6, 0.56, 18.02], [-5.78, -1.61, 18.02], [-4.82, 1.05, 18.02], [-0.0, -0.0, 19.17], [-6.07, -0.0, 19.17], [-10.59, -0.56, 20.32], [-9.39, -3.64, 20.32], [-4.28, 4.2, 20.32], [-4.53, -0.56, 20.32], [-6.35, 1.61, 20.32], [-7.32, -1.05, 20.32], [-9.1, 1.75, 20.41], [-3.03, 1.75, 20.41], [-6.05, 3.5, 21.65], [-9.05, -1.82, 21.68], [-12.05, -0.06, 22.89], [-6.1, -0.06, 22.67], [-7.44, -3.03, 22.66], [-8.75, 0.01, 23.22], [-4.7, -2.61, 22.99], [-4.35, 2.4, 22.74], [-2.71, 0.11, 23.09], [-1.51, 2.5, 23.18], [-6.11, -3.51, 24.16], [-3.11, 1.76, 24.16], [-7.7, 1.56, 25.58], [-6.56, -1.7, 24.92], [-7.65, -4.35, 25.07], [-2.26, 1.01, 25.82], [-3.26, 3.5, 25.11], [-4.78, 0.72, 24.78], [-2.87, -1.65, 25.17], [-9.23, -1.99, 25.28], [-6.12, 0.0, 26.22], [-5.04, -0.47, 46.62], [-5.55, 2.6, 46.32], [-2.84, -0.35, 46.35], [-10.93, -1.81, 45.96], [-3.62, 4.32, 45.46], [-2.82, 1.73, 45.24], [-4.49, 2.68, 44.5], [-5.16, -1.52, 44.38], [-5.48, 0.94, 44.11], [-2.94, -1.17, 43.95], [-3.94, 3.05, 42.54], [-1.41, 0.89, 42.24], [-6.3, 0.65, 42.07], [-2.42, -0.85, 41.99], [-4.11, 0.04, 41.24], [-6.3, 2.71, 41.09], [-4.97, -1.66, 40.36], [-4.14, 2.08, 40.22], [-1.43, -0.77, 40.09], [-1.94, 2.34, 39.8], [-4.45, -1.31, 38.39], [-4.95, 1.8, 38.11], [-2.25, -1.06, 37.98], [-10.51, -2.57, 37.84], [-3.12, 3.56, 37.11], [-2.27, 0.99, 36.95], [-3.97, 1.87, 36.22], [-4.66, -2.27, 36.08], [-4.98, 0.13, 35.95], [-5.49, 3.24, 35.67], [-3.45, 2.21, 34.26], [-0.92, 0.07, 33.97], [-5.8, -0.16, 33.84], [-4.97, 3.58, 33.7], [-3.63, -0.79, 32.97], [-5.82, 1.89, 32.81], [-4.46, -2.48, 32.07], [-3.66, 1.26, 31.96], [-3.98, 3.64, 31.82], [-1.5, 1.47, 31.5], [-3.82, -2.06, 30.12], [-4.2, 1.02, 29.77], [-4.55, 3.43, 29.58], [-10.06, -3.49, 29.52], [-2.49, 2.8, 28.53], [-1.69, 0.14, 28.44], [-3.32, 1.13, 27.67], [-7.32, 2.19, 27.95], [-4.31, -0.72, 27.56], [-5.12, 2.04, 27.32], [-9.59, -3.1, 46.62], [-10.1, -0.02, 46.32], [-7.39, -2.97, 46.35], [-6.38, 0.82, 45.96], [-8.17, 1.69, 45.46], [-7.37, -0.89, 45.24], [-9.04, 0.05, 44.5], [-9.71, -4.15, 44.38], [-10.03, -1.69, 44.11], [-7.49, -3.8, 43.95], [-8.49, 0.43, 42.54], [-5.96, -1.73, 42.24], [-10.85, -1.98, 42.07], [-6.97, -3.47, 41.99], [-8.66, -2.59, 41.24], [-10.85, 0.09, 41.09], [-9.52, -4.28, 40.36], [-8.69, -0.54, 40.22], [-5.98, -3.4, 40.09], [-6.48, -0.29, 39.8], [-9.0, -3.94, 38.39], [-9.5, -0.83, 38.11], [-6.8, -3.69, 37.98], [-5.96, 0.05, 37.84], [-7.66, 0.94, 37.11], [-6.82, -1.64, 36.95], [-8.52, -0.76, 36.22], [-9.21, -4.9, 36.08], [-9.53, -2.5, 35.95], [-10.04, 0.61, 35.67], [-8.0, -0.42, 34.26], [-5.47, -2.56, 33.97], [-10.35, -2.79, 33.84], [-9.52, 0.95, 33.7], [-8.18, -3.42, 32.97], [-10.37, -0.74, 32.81], [-9.06, -5.12, 32.1], [-8.14, -1.33, 32.03], [-8.55, 1.06, 31.78], [-5.92, -1.05, 31.54], [-8.61, -4.86, 30.15], [-9.1, -1.73, 30.07], [-9.55, 0.7, 29.71], [-5.27, -0.65, 29.64], [-7.06, 0.17, 29.03], [-6.25, -2.37, 28.84], [-8.04, -1.55, 28.4], [-11.65, -0.17, 26.94], [-8.78, -3.3, 27.8], [-9.33, -0.36, 27.49]], "relaxed_positions_A": [[-6.0, 3.46, 7.14], [-11.79, 0.14, 8.21], [-6.41, -0.22, 8.32], [-7.52, -2.72, 8.38], [-8.94, 0.16, 8.31], [-4.63, -2.33, 8.26], [-4.8, 2.13, 8.19], [-2.55, -0.09, 8.22], [-1.92, 2.81, 8.23], [-6.06, -3.49, 9.38], [-3.05, 1.73, 9.32], [-7.53, 1.17, 10.48], [-6.2, -1.9, 10.59], [-10.37, 0.75, 10.57], [-1.51, 1.13, 10.47], [-3.39, 3.28, 10.54], [-4.29, 0.62, 10.38], [-6.06, 3.5, 10.71], [-9.16, -1.79, 10.37], [-12.13, -0.0, 11.83], [-6.08, -0.02, 11.86], [-9.1, 1.75, 13.05], [-3.03, 1.75, 13.05], [-4.57, -1.2, 13.13], [-5.78, 1.89, 13.13], [-1.78, -0.7, 13.13], [-10.64, -1.2, 13.13], [-8.81, -3.36, 13.13], [-7.85, -0.7, 13.13], [-6.07, 3.5, 14.28], [-9.1, -1.75, 14.28], [-4.53, 2.95, 15.43], [-3.32, -0.14, 15.43], [-7.32, 2.45, 15.43], [-7.56, -2.31, 15.43], [-9.39, -0.14, 15.43], [-10.35, -2.8, 15.43], [-3.03, 5.25, 15.52], [-6.07, 0.0, 15.52], [-9.1, 1.75, 16.73], [-3.03, 1.75, 16.73], [-6.07, 3.5, 17.94], [-9.1, -1.75, 17.94], [-1.54, 0.56, 18.02], [-2.75, 3.64, 18.02], [-7.85, -4.2, 18.02], [-7.6, 0.56, 18.02], [-5.78, -1.61, 18.02], [-4.82, 1.05, 18.02], [0.0, 0.0, 19.17], [-6.07, 0.0, 19.17], [-10.59, -0.56, 20.32], [-9.39, -3.64, 20.32], [-4.28, 4.2, 20.32], [-4.53, -0.56, 20.32], [-6.35, 1.61, 20.32], [-7.32, -1.05, 20.32], [-9.1, 1.75, 20.41], [-3.03, 1.75, 20.41], [-6.05, 3.49, 21.63], [-9.05, -1.83, 21.66], [-12.05, -0.06, 22.89], [-6.1, -0.06, 22.67], [-7.44, -3.0, 22.67], [-8.77, 0.01, 23.21], [-4.7, -2.63, 22.97], [-4.36, 2.42, 22.75], [-2.73, 0.09, 23.09], [-1.51, 2.47, 23.18], [-6.1, -3.51, 24.15], [-3.11, 1.75, 24.15], [-7.7, 1.56, 25.57], [-6.54, -1.69, 24.91], [-7.64, -4.34, 25.06], [-2.27, 1.0, 25.82], [-3.24, 3.49, 25.11], [-4.79, 0.74, 24.79], [-2.86, -1.67, 25.17], [-9.22, -1.99, 25.26], [-6.11, 0.0, 26.22], [-5.04, -0.47, 46.62], [-5.55, 2.61, 46.32], [-2.84, -0.35, 46.35], [-10.93, -1.81, 45.96], [-3.62, 4.32, 45.46], [-2.82, 1.74, 45.23], [-4.49, 2.68, 44.49], [-5.16, -1.52, 44.37], [-5.48, 0.94, 44.11], [-2.94, -1.17, 43.95], [-3.94, 3.05, 42.54], [-1.41, 0.89, 42.23], [-6.3, 0.65, 42.06], [-2.42, -0.85, 41.98], [-4.11, 0.04, 41.24], [-6.3, 2.71, 41.08], [-4.97, -1.66, 40.35], [-4.14, 2.08, 40.21], [-1.43, -0.77, 40.08], [-1.93, 2.34, 39.8], [-4.45, -1.31, 38.39], [-4.95, 1.8, 38.1], [-2.25, -1.06, 37.97], [-10.51, -2.57, 37.84], [-3.11, 3.57, 37.1], [-2.27, 0.99, 36.95], [-3.97, 1.87, 36.22], [-4.65, -2.27, 36.08], [-4.98, 0.13, 35.95], [-5.49, 3.24, 35.66], [-3.45, 2.21, 34.25], [-0.92, 0.07, 33.97], [-5.8, -0.16, 33.84], [-4.97, 3.58, 33.7], [-3.63, -0.79, 32.97], [-5.82, 1.89, 32.81], [-4.46, -2.48, 32.06], [-3.66, 1.27, 31.95], [-3.98, 3.64, 31.82], [-1.5, 1.47, 31.49], [-3.82, -2.05, 30.12], [-4.2, 1.01, 29.76], [-4.55, 3.42, 29.57], [-10.06, -3.5, 29.51], [-2.49, 2.79, 28.52], [-1.69, 0.14, 28.44], [-3.31, 1.13, 27.66], [-7.33, 2.19, 27.94], [-4.32, -0.72, 27.55], [-5.12, 2.03, 27.32], [-9.59, -3.1, 46.62], [-10.1, -0.02, 46.32], [-7.39, -2.97, 46.35], [-6.38, 0.82, 45.96], [-8.17, 1.7, 45.46], [-7.37, -0.89, 45.23], [-9.04, 0.05, 44.49], [-9.71, -4.15, 44.37], [-10.03, -1.69, 44.11], [-7.49, -3.79, 43.95], [-8.49, 0.43, 42.54], [-5.96, -1.73, 42.23], [-10.85, -1.98, 42.06], [-6.97, -3.47, 41.98], [-8.66, -2.59, 41.24], [-10.85, 0.09, 41.08], [-9.51, -4.28, 40.35], [-8.68, -0.54, 40.21], [-5.98, -3.4, 40.08], [-6.48, -0.29, 39.8], [-9.0, -3.94, 38.39], [-9.5, -0.83, 38.1], [-6.8, -3.69, 37.97], [-5.96, 0.05, 37.84], [-7.66, 0.94, 37.1], [-6.82, -1.64, 36.95], [-8.52, -0.76, 36.22], [-9.2, -4.9, 36.08], [-9.53, -2.5, 35.95], [-10.04, 0.61, 35.66], [-8.0, -0.41, 34.25], [-5.47, -2.56, 33.97], [-10.35, -2.79, 33.84], [-9.52, 0.95, 33.7], [-8.18, -3.42, 32.97], [-10.37, -0.74, 32.81], [-9.06, -5.12, 32.1], [-8.14, -1.33, 32.02], [-8.55, 1.06, 31.78], [-5.92, -1.06, 31.54], [-8.6, -4.85, 30.15], [-9.1, -1.74, 30.07], [-9.54, 0.7, 29.71], [-5.28, -0.65, 29.64], [-7.07, 0.17, 29.04], [-6.25, -2.37, 28.84], [-8.03, -1.55, 28.39], [-11.64, -0.17, 26.94], [-8.78, -3.3, 27.8], [-9.33, -0.36, 27.49]], "largest_force_eV_per_A": 0.054}, "notes_on_the_results": {"warnings": ["Ba₂BiSbO₆'s bare levels, and so the dipole, are those of its partly filled plane, and may be far from a real surface's. So may the line-up, where the crystals hardly bond.", "The comparison with measurements had no search of the whole zone, and took every spin–orbit shift from r²SCAN, so it doesn't test how the edges of Ba₂BiSbO₆ are found here."]}, "run_times": ["structure search with the learned potential PET-MAD and D3 (180 atoms): 548 s on 16 vCPUs (AMD EPYC).", "r²SCAN+rVV10 potentials and edges of a bulk crystal in our DFT code, 2 runs (10 atoms): 5 to 6 s each on 16 vCPUs (AMD EPYC).", "HSE06 band edges of a bulk crystal in our DFT code, 2 runs (10 atoms): 11 to 25 s each on 16 vCPUs (Intel Xeon).", "r²SCAN+rVV10 relaxation of a slab in our DFT code, 3 runs (80 to 180 atoms): 91 to 488 s each on 16 vCPUs (AMD EPYC).", "r²SCAN+rVV10 single point of a slab in our DFT code, 3 runs (80 to 180 atoms): 47 to 219 s each on 16 vCPUs (AMD EPYC, Intel Xeon).", "HSE06 band edges of Ba₂BiSbO₆, at listed points and over the zone, in our DFT code (10 atoms): 13 s on 16 vCPUs (AMD EPYC).", "HSE06 band edges of Ba₂BiSbO₆ over the zone, without and with spin–orbit coupling, each started from r²SCAN, in our DFT code (10 atoms): 150 s on 16 vCPUs (Intel Xeon).", "HSE06 band edges of CaSnO₃, at listed points and over the zone, in our DFT code (10 atoms): 15 s on 16 vCPUs (AMD EPYC)."]}